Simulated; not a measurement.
{"formula": "FrLuO2", "space_group": "P6_3/mmc", "property": "Bader charges", "method": {"name": "r²SCAN, with Bader's analysis of the density", "program": "our DFT code", "known_error": "In our tests on over 100 crystals, our DFT code's and VASP's mean charges of an element differed by 0.01 e in the median, and by about 0.3 e at most, in perchlorates, where our DFT code's match a calculation with all the electrons."}, "notes": ["A Bader charge is not an oxidation state: in a salt it's usually smaller, and in an alloy it also counts how the atoms share the space.", "Our own script averages the atoms' charges, and gives any maximum of the density on a bond between two like atoms of a non-metal or metalloid to those atoms.", "The values leave out spin–orbit coupling.", "The remaining notes are on the crystal's structure and ground state.", "Nearly all the compounds of Fr from which the hull is built are copies of like elements' compounds, so a missing competing phase is likelier than usual.", "The gap in r²SCAN is typically 20 to 30% too narrow, by our tests."], "values": {"mean_charges_e": {"Fr": 0.79, "Lu": 2.17, "O": -1.48}, "mean_basin_volumes_Å3": {"Fr": 29.7, "Lu": 12.7, "O": 15.7}}, "structure": {"cell": {"a": 3.509, "c": 13.84}, "sites": [["Fr", "2c", "1/3", "2/3", 0.25], ["Lu", "2a", 0, 0, 0], ["O", "4f", "1/3", "2/3", 0.5786]], "relaxed_in": "r²SCAN", "starting_structure": "a guess, made by putting other elements into another crystal's structure, with its cell estimated from like compounds, by learned potentials and a fit to DFT's volumes"}, "ground_state": {"method": "r²SCAN", "program": "our DFT code", "energy_above_hull_meV_per_atom": 63, "magnetic_order": "none"}, "notes_on_the_results": {"notes": ["The remaining notes are on the crystal's structure and ground state.", "An estimate puts this formula's other structure higher. It rests on a stored DFT result in our DFT code's r²SCAN."]}, "run_times": {"this_property": ["Our DFT code, r²SCAN single point with Bader charges (8 atoms, 363 k-points): 22 s on 4 vCPUs (Intel Xeon)."]}}